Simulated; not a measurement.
{"formula": "NaMgAsO4", "space_group": "Pnma", "property": "Bader charges", "method": {"name": "r²SCAN, with Bader's analysis of the density", "program": "our DFT code", "known_error": "In our tests on over 100 crystals, our DFT code's and VASP's mean charges of an element differed by 0.01 e in the median, and by about 0.3 e at most, in perchlorates, where our DFT code's match a calculation with all the electrons."}, "notes": ["A Bader charge is not an oxidation state: in a salt it's usually smaller, and in an alloy it also counts how the atoms share the space.", "Our own script averages the atoms' charges, and gives any maximum of the density on a bond between two like atoms of a non-metal or metalloid to those atoms.", "The remaining notes are on the crystal's structure and ground state.", "The gap in r²SCAN is typically 20 to 30% too narrow, by our tests."], "values": {"mean_charges_e": {"Na": 0.88, "Mg": 1.78, "As": 2.8, "O": -1.36}, "mean_basin_volumes_Å3": {"Na": 7.9, "Mg": 5.0, "As": 7.6, "O": 15.7}}, "structure": {"cell": {"a": 10.582, "b": 6.193, "c": 5.097}, "sites": [["Na", "4a", 0, 0, 0], ["Mg", "4c", 0.2211, 0.25, 0.4954], ["As", "4c", 0.3945, 0.25, 0.9451], ["O", "4c", 0.0459, 0.25, 0.6617], ["O", "4c", 0.3858, 0.25, 0.2728], ["O", "8d", 0.1796, 0.5397, 0.2935]], "relaxed_in": "r²SCAN", "starting_structure": "a guess, made by putting other elements into another crystal's structure, and relaxing or resizing it with learned potentials"}, "ground_state": {"method": "r²SCAN", "program": "our DFT code", "energy_above_hull_meV_per_atom": 0, "magnetic_order": "none"}, "run_times": {"this_property": ["Our DFT code, r²SCAN single point with Bader charges (28 atoms, 120 k-points): 8 s on 16 vCPUs (Intel Xeon)."]}}